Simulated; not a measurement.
{"formula": "FrY2F7", "space_group": "Cmmm", "property": "electric field gradients and quadrupole couplings", "method": {"name": "r²SCAN", "program": "dft", "known_error": "In our tests on 74 crystals, 83 quadrupole couplings of various elements lay typically 10% from the measured ones, and within 25% four times in five, though small ones can be far off."}, "notes": ["The gradients are for atoms at rest. Vzz is the tensor's principal value of largest size. A site's number counts its element's sites in the structure's order.", "We haven't compared a gradient at Fr with measurement, so the known error doesn't cover it.", "The values leave out spin–orbit coupling.", "The remaining notes are on the crystal's structure and ground state.", "Nearly all the compounds of Fr from which the hull is built are copies of like elements' compounds, so a missing competing phase is likelier than usual.", "The gap of a halide in r²SCAN is typically 25 to 35% too narrow, by our tests.", "With spin–orbit coupling a gap in r²SCAN is usually too narrow, so it needn't be nearer the real one than the gap without."], "caution": "Some of these results are doubtful; see the notes after them.", "values": {"sites": {"Fr": {"Vzz_1e21_V_per_m2": -22.7, "asymmetry": 0.8}, "Y": {"Vzz_1e21_V_per_m2": -3.5, "asymmetry": 0.84}, "F1": {"Vzz_1e21_V_per_m2": 4.48, "asymmetry": 0.87, "Vzz_axis": "along b (towards a neighbouring Y)"}, "F2": {"Vzz_1e21_V_per_m2": 3.28, "asymmetry": 0.12, "Vzz_axis": "along c (towards a neighbouring Y)"}, "F3": {"Vzz_1e21_V_per_m2": 2.31, "asymmetry": 0.92, "Vzz_axis": "at 38° to its shortest bond (to Y)"}}}, "structure": {"cell": {"a": 6.999, "b": 11.664, "c": 4.405}, "sites": [["Fr", "2a", 0, 0, 0], ["Y", "4j", 0, 0.3093, 0.5], ["F", "2c", 0.5, 0, 0.5], ["F", "4i", 0, 0.3018, 0], ["F", "8q", 0.1887, 0.1505, 0.5]], "relaxed_in": "r²SCAN", "starting_structure": "a guess, made by putting other elements into another crystal's structure, with its cell estimated from like compounds, by learned potentials and a fit to DFT's volumes"}, "ground_state": {"method": "r²SCAN", "program": "dft", "energy_above_hull_meV_per_atom": 0, "magnetic_order": "none"}, "notes_on_the_results": {"notes": ["By Löwdin's projections, F1's p orbital along the axis of Vzz holds 1.83 electrons, and the two across it 1.91 each on average; F2's p orbital along the axis of Vzz holds 1.84 electrons, and the two across it 1.90 each on average; F3's p orbital along the axis of Vzz holds 1.86 electrons, and the two across it 1.90 each on average. These counts move charge from anions to cations, so they compare only between sites with like neighbours, and to about 0.03 electron. In our tests an imbalance of under 0.2 electron followed the gradient poorly.", "Where the asymmetry is near 1, Vzz's sign and axis say little."]}, "run_times": {"this_property": ["r²SCAN single point with electric field gradients (10 atoms, 224 k-points): 28 s on 4 vCPUs (Intel Xeon).", "r²SCAN single point (10 atoms, 224 k-points): 31 s on 4 vCPUs (Intel Xeon).", "Together these used 3.9 vCPU-minutes."]}}